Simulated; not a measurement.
{"material": "R-3c Al₂O₃(01-12) on Pbca HfO₂(001)", "family": "junctions of semiconductors and insulators", "design": {"substrate": "HfO2 Pbca", "film": "Al2O3", "fit": 1}, "method": "One abrupt interface between two stoichiometric slabs in vacuum, at 0 K, with the film strained to the substrate. Each crystal was relaxed beforehand in r²SCAN+rVV10 in VASP. The learned potential PET-MAD ranked its faces and endings, and with D3 chose the arrangement, and but for a ferromagnet set the film's thinning and inner displacements and each slab's far face, which DFT holds as they are. r²SCAN+rVV10 in our DFT code (PAW, 480 eV, dipole correction) relaxed up to 6 Å on each side of the interface, and the same atoms of each slab alone, for up to three pairs of endings. The values are those of the pair with the highest work of separation less what its two cuts cost in the potential. Band edges are those of the unstrained bulk crystals in HSE06, plus any spin–orbit shift from r²SCAN in VASP, lined up by the atoms' potentials in each slab's middle, and followed to the interface along any field there.", "check_against_measurements": {"summary": "The valence offsets were compared with published measurements on 103 pairs, whatever face was measured, and the conduction offsets on 40, many of them derived from measured gaps. They were 0.91 and 0.93 eV off (root mean square). Half of the valence offsets were within 0.38 eV, but 19 missed by over 1 eV, and the worst by 3.9 eV. Sorted afterwards, those with a face that is said to be made neutral by a partly filled plane, or with a warning of a field, did no better than predicting no change, and those with a gap of over 6 eV were about 1.2 eV off. The work and the dipole are unchecked. About a fifth of the library was added after this comparison: most of its magnets, ordered alloys and semimetals, every crystal of over 24 atoms, and those with Pr, Nd or a noble gas.", "properties": {"valence offset": {"bar": "missed, with a mean error in a change of 0.92 eV, against a bar of 0.35 and 1.76 for predicting no change", "least_change_taken_as_resolved": "0.95 eV"}, "conduction offset": {"bar": "missed, with a mean error in a change of 0.70 eV, against a bar of 0.35 and 1.42 for predicting no change", "least_change_taken_as_resolved": "0.95 eV"}}}, "known_limit": "An outer plane is only partly filled on HfO₂(001) (which keeps O₂ of a plane of O₄). Such a face's bare levels may be far from a real surface's, and so may the line-up where the crystals hardly bond. The comparison with measurements didn't count these among its partly filled polar planes. Our DFT code often warns that a k-mesh, which is shifted off Γ, lacks the crystal's symmetry. For 107 bulk crystals with that warning, the HSE06 gaps were within 0.1 eV of VASP's. Its effect on the slabs is untested.", "warnings": ["Nothing tests whether the two crystals would react, or whether this interface could be grown. Other faces, endings or oxygen contents can give very different values."], "caution": "Some of these results are doubtful; see the notes after them.", "substrate": {"formula": "HfO2", "space_group": "Pbca", "lattice_lengths_A": [5.037, 9.968, 5.214], "face": "(001)", "cells_in_the_ending": 1, "outer_planes_before_relaxing": "O₂, O₂ at 0.6 Å, Hf₂ at 1.1 Å, Hf₂ at 1.4 Å", "hse06_gap_eV": 6.01, "spin_orbit_coupling_included": true, "bare_ionisation_energy_eV": 9.21, "bare_electron_affinity_eV": 3.2}, "film": {"formula": "Al2O3", "space_group": "R-3c", "lattice_lengths_A": [4.749, 4.749, 12.952], "face": "(01-12)", "cells_in_the_ending": 1, "outer_planes_before_relaxing": "O₂, Al₂ at 0.4 Å, O₂ at 1.1 Å, Al₂ at 1.8 Å", "hse06_gap_eV": 8.2, "spin_orbit_coupling_included": false, "bare_ionisation_energy_eV": 8.3, "bare_electron_affinity_eV": 0.11}, "fit": "2 cells of Al₂O₃(01-12) on 1 of HfO₂(001), with [01-1-1] along [100], in 50.2 Å² and 184 atoms; the film is strained by +4.9% and −1.5% in the plane and −0.9% along its normal", "values": {"valence_offset_eV": -0.28, "conduction_offset_eV": 1.9, "work_of_separation_J_per_m2": 3.09, "shortest_distance_across_A": 1.77, "interface_dipole_eV": -1.19, "alignment": "straddling (type I), with the lower conduction edge in HfO₂ and the higher valence edge in HfO₂"}, "standard_errors": {}, "definitions": {"valence_offset_eV": "The film's valence edge less the substrate's.", "conduction_offset_eV": "The film's conduction edge less the substrate's.", "work_of_separation_J_per_m2": "The energy to part the interface into two relaxed slabs, with the film still strained.", "shortest_distance_across_A": "The shortest distance between an atom of the substrate and one of the film.", "interface_dipole_eV": "How far joining raises the film's levels against the substrate's, from where a common vacuum level puts them."}, "search": ["the learned potential PET-MAD, with D3's dispersion, relaxed 32 placings, and has a work of separation of 3.01 J/m² for this one", "HfO₂ ends, before relaxing and in one cell of its face, in O₂, O₂ at 0.6 Å, Hf₂ at 1.1 Å, Hf₂ at 1.4 Å", "Al₂O₃ ends, before relaxing and in one cell of its face, in O₂, Al₂ at 0.4 Å, O₂ at 1.1 Å, Al₂ at 1.8 Å"], "other_endings": [], "bonding": "shortest distance across 1.77 Å (Al–O, the film's atom first); contacts within 1.17 times their covalent radii and 0.7 Å of both atoms' shortest: Al–O 8.0 per nm² at 1.77–1.82 Å, O–Hf 8.0 per nm² at 2.16–2.20 Å", "structure": {"cell_A": [[5.037, 0.0, 0.0], [0.0, 9.968, 0.0], [0.0, 0.0, 48.0]], "symbols": "O O O O Hf Hf Hf Hf O O O O O O O O Hf Hf Hf Hf O O O O O O O O Hf Hf Hf Hf O O O O O O O O Hf Hf Hf Hf O O O O O O O O Hf Hf Hf Hf O O O O O O O O Hf Hf Hf Hf O O O O O O O O Hf Hf Hf Hf O O O O O O Al Al O O Al Al O O O O Al Al O O Al Al O O O O Al Al O O Al Al O O O O Al Al O O Al Al O O O O Al Al O O Al Al O O O O Al Al O O Al Al O O O O Al Al O O Al Al O O O O Al Al O O Al Al O O O O Al Al O O Al Al O O O O Al Al O O Al Al O O", "substrate_atoms": 84, "positions_from_the_learned_potential_A": [[2.62, 4.96, 6.72], [4.93, 9.94, 6.73], [2.21, 7.79, 6.99], [0.31, 2.81, 6.99], [3.79, 3.78, 7.75], [3.77, 8.76, 7.75], [1.55, 6.2, 7.93], [0.97, 1.21, 7.93], [2.9, 2.09, 8.33], [4.66, 7.07, 8.33], [2.6, 4.78, 9.23], [4.96, 9.77, 9.23], [0.09, 4.8, 9.05], [2.43, 9.78, 9.05], [0.43, 2.19, 9.69], [2.1, 7.17, 9.69], [3.87, 6.12, 10.2], [3.69, 1.14, 10.2], [1.3, 3.84, 10.58], [1.22, 8.82, 10.58], [4.45, 7.86, 11.08], [3.11, 2.87, 11.08], [0.05, 5.19, 11.63], [2.47, 0.21, 11.63], [2.57, 5.25, 11.8], [4.99, 0.27, 11.8], [1.86, 7.89, 12.38], [0.66, 2.9, 12.38], [3.81, 3.84, 12.84], [3.75, 8.82, 12.84], [1.23, 6.13, 13.21], [1.29, 1.15, 13.21], [3.18, 2.08, 13.67], [4.37, 7.07, 13.67], [2.51, 4.75, 14.27], [0.01, 9.73, 14.27], [5.02, 4.75, 14.39], [2.53, 9.73, 14.39], [0.66, 2.08, 14.99], [1.86, 7.07, 14.99], [3.75, 6.13, 15.45], [3.81, 1.15, 15.45], [1.29, 3.84, 15.82], [1.23, 8.82, 15.82], [4.37, 7.89, 16.28], [3.18, 2.9, 16.28], [0.01, 5.22, 16.87], [2.51, 0.23, 16.87], [2.53, 5.22, 17.0], [5.02, 0.23, 17.0], [1.86, 7.89, 17.59], [0.66, 2.9, 17.59], [3.81, 3.84, 18.06], [3.75, 8.82, 18.06], [1.23, 6.13, 18.42], [1.29, 1.15, 18.42], [3.18, 2.08, 18.88], [4.37, 7.07, 18.88], [2.5, 4.7, 19.5], [0.01, 9.68, 19.51], [5.01, 4.77, 19.58], [2.54, 9.75, 19.59], [0.57, 2.11, 20.14], [1.94, 7.09, 20.15], [3.75, 6.13, 20.66], [3.81, 1.14, 20.67], [1.22, 3.79, 21.06], [1.31, 8.78, 21.08], [4.77, 7.63, 21.92], [2.76, 2.62, 21.92], [4.99, 5.08, 22.01], [2.6, 0.07, 22.04], [2.49, 5.2, 22.04], [0.06, 0.25, 22.06], [2.27, 7.75, 22.78], [0.23, 2.79, 22.76], [3.67, 4.01, 23.38], [3.86, 9.0, 23.4], [1.09, 6.24, 23.39], [1.41, 1.27, 23.42], [3.41, 0.88, 24.19], [4.18, 5.83, 24.16], [1.72, 4.51, 24.2], [0.84, 9.47, 24.23], [1.02, 2.21, 41.28], [3.53, 3.11, 41.28], [0.16, 3.74, 40.87], [2.68, 1.58, 40.87], [4.08, 0.44, 40.4], [1.56, 9.86, 40.4], [0.45, 1.39, 39.63], [2.97, 8.91, 39.63], [4.8, 3.15, 39.16], [2.28, 2.17, 39.16], [3.05, 9.65, 37.91], [0.53, 0.66, 37.9], [2.33, 1.41, 37.51], [4.85, 3.91, 37.51], [1.21, 2.94, 36.82], [3.73, 2.39, 36.82], [2.61, 8.9, 36.13], [0.09, 1.41, 36.13], [1.89, 0.66, 35.77], [4.4, 9.64, 35.77], [0.19, 2.16, 34.43], [2.7, 3.16, 34.43], [4.5, 3.9, 34.08], [1.98, 1.42, 34.08], [3.38, 0.44, 33.38], [0.86, 9.86, 33.38], [4.78, 1.42, 32.69], [2.26, 8.88, 32.69], [4.06, 3.16, 32.33], [1.54, 2.16, 32.33], [2.36, 9.64, 30.99], [4.88, 0.66, 30.99], [1.63, 1.41, 30.64], [4.15, 3.91, 30.64], [0.52, 2.94, 29.94], [3.04, 2.39, 29.95], [1.91, 8.9, 29.24], [4.43, 1.4, 29.24], [1.18, 0.66, 28.91], [3.7, 9.64, 28.91], [4.54, 2.18, 27.55], [2.03, 3.13, 27.54], [3.85, 3.93, 27.18], [1.26, 1.39, 27.2], [2.65, 0.41, 26.56], [0.13, 9.88, 26.58], [4.05, 1.44, 25.8], [1.51, 8.86, 25.81], [3.44, 3.18, 25.42], [0.88, 2.1, 25.39], [1.02, 7.19, 41.28], [3.53, 8.09, 41.28], [0.16, 8.72, 40.87], [2.68, 6.57, 40.87], [4.08, 5.42, 40.4], [1.56, 4.88, 40.4], [0.45, 6.38, 39.63], [2.97, 3.93, 39.63], [4.8, 8.13, 39.16], [2.28, 7.15, 39.16], [3.05, 4.67, 37.91], [0.53, 5.64, 37.9], [2.33, 6.39, 37.51], [4.85, 8.9, 37.51], [1.21, 7.92, 36.82], [3.73, 7.37, 36.82], [2.61, 3.91, 36.13], [0.09, 6.39, 36.13], [1.89, 5.65, 35.77], [4.4, 4.66, 35.77], [0.19, 7.15, 34.43], [2.7, 8.14, 34.43], [4.5, 8.88, 34.08], [1.98, 6.41, 34.08], [3.38, 5.43, 33.38], [0.86, 4.88, 33.38], [4.78, 6.41, 32.69], [2.26, 3.9, 32.69], [4.06, 8.14, 32.33], [1.54, 7.15, 32.33], [2.36, 4.65, 30.99], [4.88, 5.65, 30.99], [1.63, 6.39, 30.64], [4.15, 8.9, 30.64], [0.52, 7.92, 29.94], [3.04, 7.37, 29.95], [1.92, 3.91, 29.23], [4.44, 6.39, 29.23], [1.2, 5.65, 28.89], [3.72, 4.65, 28.9], [4.54, 7.17, 27.54], [2.01, 8.12, 27.54], [3.76, 8.91, 27.19], [1.32, 6.37, 27.18], [2.75, 5.44, 26.53], [0.23, 4.87, 26.53], [4.12, 6.46, 25.82], [1.62, 3.83, 25.83], [3.37, 8.2, 25.37], [0.89, 7.12, 25.42]], "relaxed_positions_A": [[2.62, 4.96, 6.72], [4.93, 9.94, 6.73], [2.21, 7.79, 6.99], [0.31, 2.81, 6.99], [3.79, 3.78, 7.75], [3.77, 8.76, 7.75], [1.55, 6.2, 7.93], [0.97, 1.21, 7.93], [2.9, 2.09, 8.33], [4.66, 7.07, 8.33], [2.6, 4.78, 9.23], [4.96, 9.77, 9.23], [0.09, 4.8, 9.05], [2.43, 9.78, 9.05], [0.43, 2.19, 9.69], [2.1, 7.17, 9.69], [3.87, 6.12, 10.2], [3.69, 1.14, 10.2], [1.3, 3.84, 10.58], [1.22, 8.82, 10.58], [4.45, 7.86, 11.08], [3.11, 2.87, 11.08], [0.05, 5.19, 11.63], [2.47, 0.21, 11.63], [2.57, 5.25, 11.8], [4.99, 0.27, 11.8], [1.86, 7.89, 12.38], [0.66, 2.9, 12.38], [3.81, 3.84, 12.84], [3.75, 8.82, 12.84], [1.23, 6.13, 13.21], [1.29, 1.15, 13.21], [3.18, 2.08, 13.67], [4.37, 7.07, 13.67], [2.51, 4.75, 14.27], [0.01, 9.73, 14.27], [5.02, 4.75, 14.39], [2.53, 9.73, 14.39], [0.66, 2.08, 14.99], [1.86, 7.07, 14.99], [3.75, 6.13, 15.45], [3.81, 1.15, 15.45], [1.29, 3.84, 15.82], [1.23, 8.82, 15.82], [4.37, 7.89, 16.28], [3.18, 2.9, 16.28], [0.01, 5.22, 16.87], [2.51, 0.23, 16.87], [2.53, 5.22, 17.0], [5.02, 0.23, 17.0], [1.86, 7.89, 17.59], [0.66, 2.9, 17.59], [3.81, 3.84, 18.06], [3.75, 8.82, 18.06], [1.23, 6.13, 18.42], [1.29, 1.15, 18.42], [3.18, 2.08, 18.88], [4.37, 7.07, 18.88], [2.5, 4.7, 19.49], [0.02, 9.68, 19.5], [5.01, 4.77, 19.58], [2.54, 9.75, 19.59], [0.58, 2.1, 20.13], [1.93, 7.08, 20.14], [3.75, 6.14, 20.67], [3.82, 1.15, 20.68], [1.21, 3.79, 21.06], [1.31, 8.78, 21.08], [4.78, 7.62, 21.92], [2.75, 2.61, 21.92], [4.98, 5.08, 22.01], [2.61, 0.07, 22.03], [2.49, 5.2, 22.03], [0.07, 0.24, 22.05], [2.29, 7.74, 22.73], [0.21, 2.77, 22.72], [3.67, 4.01, 23.38], [3.86, 8.99, 23.4], [1.09, 6.24, 23.39], [1.41, 1.27, 23.42], [3.43, 0.88, 24.18], [4.16, 5.83, 24.15], [1.69, 4.49, 24.17], [0.87, 9.45, 24.21], [1.02, 2.2, 41.27], [3.54, 3.1, 41.26], [0.17, 3.73, 40.86], [2.68, 1.58, 40.86], [4.08, 0.44, 40.39], [1.56, 9.86, 40.39], [0.45, 1.39, 39.62], [2.97, 8.91, 39.62], [4.8, 3.15, 39.15], [2.28, 2.17, 39.15], [3.05, 9.64, 37.89], [0.54, 0.65, 37.89], [2.33, 1.4, 37.5], [4.85, 3.91, 37.5], [1.21, 2.93, 36.81], [3.73, 2.38, 36.81], [2.61, 8.89, 36.12], [0.09, 1.4, 36.12], [1.89, 0.66, 35.76], [4.41, 9.63, 35.76], [0.19, 2.16, 34.42], [2.71, 3.15, 34.42], [4.5, 3.89, 34.07], [1.98, 1.42, 34.07], [3.38, 0.44, 33.37], [0.87, 9.86, 33.37], [4.79, 1.42, 32.67], [2.27, 8.88, 32.68], [4.06, 3.15, 32.32], [1.54, 2.16, 32.32], [2.36, 9.63, 30.98], [4.88, 0.66, 30.98], [1.64, 1.4, 30.62], [4.16, 3.91, 30.63], [0.52, 2.93, 29.92], [3.04, 2.38, 29.93], [1.91, 8.89, 29.24], [4.43, 1.4, 29.23], [1.18, 0.66, 28.89], [3.69, 9.63, 28.89], [4.54, 2.17, 27.53], [2.03, 3.13, 27.52], [3.84, 3.92, 27.18], [1.26, 1.39, 27.19], [2.64, 0.41, 26.54], [0.12, 9.88, 26.55], [4.05, 1.43, 25.8], [1.51, 8.86, 25.8], [3.44, 3.18, 25.4], [0.87, 2.09, 25.37], [1.02, 7.19, 41.27], [3.54, 8.09, 41.26], [0.17, 8.72, 40.86], [2.68, 6.56, 40.86], [4.08, 5.42, 40.39], [1.56, 4.87, 40.39], [0.45, 6.37, 39.62], [2.97, 3.92, 39.62], [4.8, 8.13, 39.15], [2.28, 7.15, 39.15], [3.05, 4.66, 37.89], [0.54, 5.63, 37.89], [2.33, 6.39, 37.5], [4.85, 8.89, 37.5], [1.21, 7.91, 36.81], [3.73, 7.36, 36.81], [2.61, 3.91, 36.12], [0.09, 6.39, 36.12], [1.89, 5.64, 35.76], [4.41, 4.65, 35.76], [0.19, 7.14, 34.42], [2.71, 8.13, 34.42], [4.5, 8.88, 34.07], [1.98, 6.4, 34.07], [3.38, 5.42, 33.37], [0.87, 4.87, 33.37], [4.79, 6.4, 32.67], [2.27, 3.89, 32.68], [4.06, 8.14, 32.32], [1.54, 7.14, 32.32], [2.36, 4.65, 30.98], [4.88, 5.64, 30.98], [1.64, 6.38, 30.62], [4.16, 8.89, 30.63], [0.51, 7.91, 29.92], [3.04, 7.36, 29.92], [1.92, 3.9, 29.23], [4.44, 6.39, 29.23], [1.2, 5.64, 28.88], [3.72, 4.65, 28.88], [4.54, 7.16, 27.52], [2.01, 8.12, 27.53], [3.77, 8.9, 27.19], [1.32, 6.37, 27.17], [2.74, 5.42, 26.52], [0.22, 4.86, 26.51], [4.12, 6.45, 25.82], [1.61, 3.84, 25.82], [3.37, 8.19, 25.36], [0.89, 7.11, 25.4]], "largest_force_eV_per_A": 0.034}, "notes_on_the_results": {"warnings": ["The interface has rearranged, moving an atom of O in HfO₂ by 1.3 Å. The work includes that, and another search could end elsewhere."]}, "run_times": ["structure search with the learned potential PET-MAD and D3 (184 atoms): 712 s on 16 vCPUs (AMD EPYC).", "r²SCAN+rVV10 potentials and edges of a bulk crystal in our DFT code, 2 runs (10 to 24 atoms): 8 to 12 s each on 16 vCPUs (AMD EPYC, Intel Xeon).", "HSE06 band edges of a bulk crystal in our DFT code (24 atoms): 25 s on 60 vCPUs (AMD EPYC).", "HSE06 band edges of a bulk crystal in our DFT code (10 atoms): 20 s on 16 vCPUs (Intel Xeon).", "r²SCAN+rVV10 relaxation of a slab in our DFT code, 3 runs (84 to 184 atoms): 54 to 598 s each on 16 vCPUs (AMD EPYC, Intel Xeon).", "r²SCAN+rVV10 single point of a slab in our DFT code, 3 runs (84 to 184 atoms): 23 to 127 s each on 16 vCPUs (AMD EPYC)."]}